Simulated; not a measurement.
{"subject": "Segregation of Ru to the Σ5 (210)[001] symmetric tilt boundary of Rh (fcc)", "series": ["Guests at the Σ5 (210)[001] symmetric tilt boundary of Rh (fcc), in which the guest changes", "Ru at the grain boundaries of Rh (fcc), in which the boundary changes", "Ru at the Σ5 (210)[001] symmetric tilt boundary of fcc metals, in which the host changes"], "method": "Plane-wave PAW r²SCAN, at a cutoff of 450 eV, with no spin–orbit coupling, zero-point energy or entropy. The periodic cell has 150 sites and one guest for every 0.81 nm² of the boundary, 8.5 Å from its images. Its size is fixed, and its second boundary, whose atoms are held, is 13.1 Å away. The learned potential PET-MAD proposed forms at the boundary from 24 starts. r²SCAN relaxed 7 of those forms, mostly the likeliest to be lowest. The perfect crystal, in a cell of 108 sites, was searched likewise. The starts had the guest both on sites and in holes, and an atom that it replaces goes to the perfect crystal. A guest beside a vacancy wasn't tried, and a large one may lie lower there. Relaxations ran to 0.015 eV/Å, looser than the program's default, on 5 k-points with a Gaussian smearing of 0.25 eV. Each energy is a single point on 25 k-points, at a smearing of 0.15 eV, with a search for lower electronic states, extrapolated to no smearing. In those the program solves a few k-points and interpolates to the rest, which isn't its default, and the search's trials take a coarser mesh. The other cells' meshes are about as dense. The other methods are such single points on r²SCAN's lowest structures, scaled to their own volume of Rh: PBEsol (360 eV, lengths × 0.9943) and RPBE (360 eV, lengths × 1.0142). Neighbours are an element's atoms up to 1.25 times as far as its nearest. A segregation energy is a form's energy less that of the guest's lowest form in the perfect crystal, so a negative one means that the boundary binds it. Whether the guest would dissolve or precipitate isn't tested.", "known_errors": "In our tests on 14 cases in metals, twice the area moved the lowest segregation energy by 0.04 eV on average (6% of the mean size, and at most 0.20 eV), and the change in the work of separation by 0.05 eV on average (5% of the mean size, and at most 0.39 eV). Harder searches on other potentials found a form over 0.05 eV lower, in the bulk or at the boundary, in none of 40 random cases, and on the faces in 1 of 40.", "lab_check": "This sort missed its lab check, of segregation energies in metals. Differences between guests' enthalpies in one metal were off by 0.43 eV, or 139% of their measured size. The median of three of our higher-energy boundaries stood for a polycrystal. Ours is the lowest site's energy at 0 K, while a measurement is made hot, and averages over many sites.", "clean_boundary": {"method": "r²SCAN", "crystal": "fcc", "sigma": 5, "disorientation_deg": 36.87, "energy_J_m2": 1.457, "excess_volume_A": 0.38, "work_of_separation_J_m2": 4.15, "roomiest_hole_radius_A": 2.2, "roomiest_hole_radius_in_the_bulk_A": 1.9, "repeat_in_coincidence_cells": 1, "found_by": "A search of 1,798 trials on interatomic potentials, ranked by the learned PET-MAD, varied the grains' slide, the boundary's number of atoms and its repeat, at the crystal's composition. r²SCAN relaxed the lowest candidates, and this is the lowest of those that ended soundly, or the simplest that ties with it."}, "in_the_perfect_crystal": [{"form": "in place of Rh", "r²SCAN": {"site_without_the_guest": {"neighbours": "12 Rh at a mean 2.69 Å", "Voronoi_volume_A3": 13.7}, "guest_to_neighbours_A": {"Rh": [2.67, 2.67, 2.67, 2.67, 2.67, 2.67, 2.67, 2.67, 2.67, 2.67, 2.67, 2.67]}, "guest_Voronoi_volume_A3": 13.5, "largest_move_of_the_host_A": 0.01, "guest_Bader_charge_e": 0.25, "guest_Hirshfeld_moment_muB": 0.0}, "PBEsol": {"guest_Hirshfeld_moment_muB": 0.0}, "RPBE": {"guest_Hirshfeld_moment_muB": 0.0}}], "at_the_boundary": [{"form": "in place of Rh, 1.1 Å from the plane", "such_places_per_nm2": 6.19, "r²SCAN": {"site_without_the_guest": {"neighbours": "10 Rh at a mean 2.64 Å", "Voronoi_volume_A3": 14.3}, "guest_to_neighbours_A": {"Rh": [2.34, 2.55, 2.55, 2.56, 2.58, 2.64, 2.64, 2.76, 2.76, 2.88]}, "guest_Voronoi_volume_A3": 13.9, "largest_move_of_the_host_A": 0.04, "guest_Bader_charge_e": 0.25, "guest_Hirshfeld_moment_muB": 0.0, "segregation_energy_eV": -0.07}, "PBEsol": {"guest_Hirshfeld_moment_muB": 0.0}, "RPBE": {"guest_Hirshfeld_moment_muB": 0.0}}, {"form": "in place of Rh, 1.2 Å from the plane", "such_places_per_nm2": 6.19, "r²SCAN": {"site_without_the_guest": {"neighbours": "10 Rh at a mean 2.65 Å", "Voronoi_volume_A3": 14.4}, "guest_to_neighbours_A": {"Rh": [2.34, 2.55, 2.55, 2.57, 2.58, 2.63, 2.63, 2.79, 2.8, 2.83]}, "guest_Voronoi_volume_A3": 14.0, "largest_move_of_the_host_A": 0.06, "guest_Bader_charge_e": 0.25, "guest_Hirshfeld_moment_muB": 0.0, "segregation_energy_eV": -0.05}}, {"form": "in place of Rh, 2.7 Å from the plane (the tightest site)", "such_places_per_nm2": 6.19, "r²SCAN": {"site_without_the_guest": {"neighbours": "12 Rh at a mean 2.69 Å", "Voronoi_volume_A3": 13.7}, "guest_to_neighbours_A": {"Rh": [2.57, 2.57, 2.67, 2.68, 2.68, 2.69, 2.69, 2.69, 2.69, 2.7, 2.7, 2.81]}, "guest_Voronoi_volume_A3": 13.5, "largest_move_of_the_host_A": 0.03, "guest_Bader_charge_e": 0.25, "guest_Hirshfeld_moment_muB": 0.0, "segregation_energy_eV": -0.02}}, {"form": "in place of Rh, 2.8 Å from the plane", "such_places_per_nm2": 6.19, "r²SCAN": {"site_without_the_guest": {"neighbours": "12 Rh at a mean 2.69 Å", "Voronoi_volume_A3": 13.8}, "guest_to_neighbours_A": {"Rh": [2.57, 2.57, 2.67, 2.67, 2.68, 2.69, 2.69, 2.69, 2.69, 2.7, 2.7, 2.84]}, "guest_Voronoi_volume_A3": 13.6, "largest_move_of_the_host_A": 0.04, "guest_Bader_charge_e": 0.24, "guest_Hirshfeld_moment_muB": 0.0, "segregation_energy_eV": -0.01}}, {"form": "in place of Rh, 3.6 Å from the plane", "such_places_per_nm2": 6.19, "r²SCAN": {"site_without_the_guest": {"neighbours": "12 Rh at a mean 2.68 Å", "Voronoi_volume_A3": 13.7}, "guest_to_neighbours_A": {"Rh": [2.59, 2.64, 2.65, 2.66, 2.66, 2.66, 2.67, 2.68, 2.7, 2.7, 2.72, 2.72]}, "guest_Voronoi_volume_A3": 13.5, "largest_move_of_the_host_A": 0.04, "guest_Bader_charge_e": 0.24, "guest_Hirshfeld_moment_muB": 0.0, "segregation_energy_eV": 0.02}}, {"form": "in place of Rh, 3.7 Å from the plane", "such_places_per_nm2": 6.19, "r²SCAN": {"site_without_the_guest": {"neighbours": "12 Rh at a mean 2.69 Å", "Voronoi_volume_A3": 13.7}, "guest_to_neighbours_A": {"Rh": [2.59, 2.64, 2.64, 2.66, 2.66, 2.66, 2.67, 2.68, 2.7, 2.7, 2.72, 2.72]}, "guest_Voronoi_volume_A3": 13.5, "largest_move_of_the_host_A": 0.03, "guest_Bader_charge_e": 0.24, "guest_Hirshfeld_moment_muB": 0.0, "segregation_energy_eV": 0.03}}, {"form": "in place of Rh, on the plane (the roomiest site)", "such_places_per_nm2": 6.19, "r²SCAN": {"site_without_the_guest": {"neighbours": "12 Rh at a mean 2.81 Å", "Voronoi_volume_A3": 16.2}, "guest_to_neighbours_A": {"Rh": [2.73, 2.73, 2.73, 2.74, 2.77, 2.79, 2.79, 2.82, 2.83, 2.84, 2.84, 2.87]}, "guest_Voronoi_volume_A3": 15.9, "largest_move_of_the_host_A": 0.03, "guest_Bader_charge_e": 0.21, "guest_Hirshfeld_moment_muB": 0.67, "segregation_energy_eV": 0.32}}], "lowest_form": {"segregation_energy_eV": {"r²SCAN": -0.07, "PBEsol": -0.05, "RPBE": -0.05}, "agreement": "In r²SCAN the boundary binds the guest. In PBEsol and RPBE the value is within 0.05 eV of zero. They span 0.02 eV, or 29% of the largest."}, "cohesion": {"method": "The cell is parted at the weakest cut that was found for the clean boundary (others may be as weak) by 13 Å of vacuum, with a dipole correction, and relaxed. The change in the work of separation is the guest's energy on the faces less that in its lowest form at the boundary (Rice and Wang's measure), so a positive one strengthens it and a negative one embrittles it. This is ideal brittle parting, with no plasticity, and it matters only as far as the guest gathers there. r²SCAN relaxed 3 of the potential's forms on the faces.", "lab_check": "This sort passed its lab check, of the sign of a guest's effect on cohesion in metals. Most of those measurements are loose, and the size of the change is unchecked.", "doubts": ["Some of these results are doubtful; see the notes after them."], "with_the_guest_in_its_lowest_form_on_or_just_under_either_face": {"form": "in place of Rh, 2.4 Å beneath the outermost plane of a face", "r²SCAN": {"site_without_the_guest": {"neighbours": "12 Rh at a mean 2.67 Å", "Voronoi_volume_A3": 13.5}, "guest_to_neighbours_A": {"Rh": [2.56, 2.64, 2.64, 2.65, 2.67, 2.67, 2.67, 2.67, 2.67, 2.69, 2.71, 2.71]}, "guest_Voronoi_volume_A3": 13.3, "largest_move_of_the_host_A": 0.03, "guest_Bader_charge_e": 0.28, "guest_Hirshfeld_moment_muB": 0.13, "change_in_work_function_eV": 0.0, "segregation_energy_eV": -0.04}, "PBEsol": {"guest_Hirshfeld_moment_muB": 0.0}, "RPBE": {"guest_Hirshfeld_moment_muB": 0.0}, "change_in_work_of_separation_eV_per_guest": {"r²SCAN": 0.02, "PBEsol": 0.0, "RPBE": 0.01}, "at_this_coverage": {"r²SCAN": {"J_m2": 0.0, "percent_of_the_clean_work": 0.1}}, "agreement": "In r²SCAN, PBEsol and RPBE the value is within 0.05 eV of zero."}, "with_the_guest_left_where_that_cut_finds_it": {"form": "in place of Rh, 0.8 Å beneath the outermost plane of a face, though open to the vacuum", "r²SCAN": {"site_without_the_guest": {"neighbours": "9 Rh at a mean 2.66 Å"}, "guest_to_neighbours_A": {"Rh": [2.61, 2.61, 2.61, 2.61, 2.61, 2.62, 2.62, 2.64, 2.67]}, "largest_move_of_the_host_A": 0.08, "guest_Bader_charge_e": 0.2, "guest_Hirshfeld_moment_muB": 0.4, "change_in_work_function_eV": 0.0, "segregation_energy_eV": 0.21}, "PBEsol": {"guest_Hirshfeld_moment_muB": 0.0}, "RPBE": {"guest_Hirshfeld_moment_muB": 0.0}, "change_in_work_of_separation_eV_per_guest": {"r²SCAN": 0.28, "PBEsol": 0.25, "RPBE": 0.25}, "at_this_coverage": {"r²SCAN": {"J_m2": 0.06, "percent_of_the_clean_work": 1.3}}, "agreement": "The methods agree on the sign. In r²SCAN, PBEsol and RPBE it raises the work of this parting, which isn't the easiest. They span 0.03 eV, or 11% of the largest."}, "notes_on_the_results": {"doubts": ["In r²SCAN, on the faces, the cell without the guest is magnetic, which may be an artefact."]}}, "structure": {"about": "The lowest form at the boundary, relaxed in r²SCAN, in Å, from the guest outwards. The boundary is normal to z.", "cell": [[9.502, -4.249, 0.0], [0.0, 8.498, 0.0], [0.0, 0.0, 26.248]], "atoms": "Ru 0.00 0.00 0.00; Rh 0.00 0.12 -2.34; Rh -1.89 -0.79 1.52; Rh 1.89 -0.79 1.52; Rh 0.00 -2.48 0.61; Rh 0.00 0.93 2.40; Rh -1.88 1.75 0.61; Rh 1.88 1.75 0.61; Rh -1.90 -1.62 -1.17; Rh 1.91 -1.62 -1.17; Rh 0.00 2.63 -1.18; Rh 0.00 -1.64 3.23; Rh 0.00 3.45 1.54; Rh -3.81 0.03 -0.01; Rh 3.81 0.03 -0.01; Rh 0.00 -2.42 -3.02; Rh -1.90 1.82 -3.02; Rh 1.90 1.82 -3.02; Rh -1.90 -0.72 -3.92; Rh 1.90 -0.72 -3.92; Rh -3.80 0.11 -2.38; Rh 3.80 0.11 -2.38; Rh -1.90 0.07 4.09; Rh 1.90 0.07 4.09; Rh -1.90 -3.32 2.43; Rh 1.90 -3.32 2.43; Rh -1.90 2.61 3.22; Rh 1.90 2.61 3.22; Rh -3.80 -2.49 0.64; Rh 3.81 -2.49 0.64; Rh -3.79 0.93 2.42; Rh 3.80 0.93 2.42; Rh 1.90 -4.22 0.00; Rh -1.90 4.27 0.00; Rh -3.80 2.63 -1.18; Rh 0.00 1.00 -4.81; Rh 1.90 -4.14 -2.37; Rh -3.81 -1.64 3.23; Rh 3.81 -1.64 3.23; Rh 0.00 3.52 -3.92; Rh 0.00 1.76 4.97; Rh -1.90 4.36 -2.37; Rh -3.80 3.46 1.54; Rh -3.80 -2.43 -3.02; Rh 3.80 -2.43 -3.02; Rh 0.00 -0.80 5.76; Rh 0.00 -1.56 -5.61; Rh 0.00 -4.18 4.09; Rh -1.90 -2.49 4.97; Rh 1.90 -2.48 4.97; Rh -1.90 -3.25 -4.81; Rh 1.90 -3.25 -4.81; Rh -3.80 1.00 -4.82; Rh 3.80 1.00 -4.82; Rh 3.80 -5.04 1.54; Rh -3.80 1.76 4.97; Rh -1.90 2.68 -5.61; Rh 3.80 1.76 4.97; Rh 1.90 2.68 -5.61; Rh -3.80 3.52 -3.93; Rh -1.90 0.14 -6.48; Rh 1.90 0.14 -6.48; Rh -3.80 -0.80 5.76; Rh 3.80 -0.80 5.76; Rh -3.80 -1.56 -5.61; Rh 3.80 -1.56 -5.61; Rh -1.90 0.90 6.64; Rh 1.90 0.90 6.64; Rh -1.90 3.45 5.76; Rh 3.80 -4.18 4.09; Rh -3.80 4.32 4.09; Rh 3.80 -5.87 -1.18; Rh 3.80 -4.97 -3.93; Rh 0.00 -3.35 6.64; Rh 0.00 1.83 -7.36; Rh 0.00 -4.11 -6.48; Rh 1.90 -5.05 5.76; Rh -1.90 -1.65 7.51; Rh 1.90 -1.65 7.51; Rh 0.00 2.60 7.51; Rh -1.90 -2.42 -7.36; Rh 1.90 -2.42 -7.36; Rh 0.00 -0.73 -8.15; Rh 0.00 0.04 8.31; Rh 3.80 -3.35 6.64; Rh -3.80 1.83 -7.36; Rh 3.80 1.83 -7.36; Rh 3.80 -4.11 -6.48; Rh -3.80 4.39 -6.48; Rh -3.80 2.60 7.51; Rh -3.80 -0.73 -8.15; Rh 3.80 -0.73 -8.15; Rh -1.90 3.52 -8.15; Rh -3.80 0.04 8.31; Rh 3.80 0.04 8.31; Rh -3.80 5.15 6.64; Rh 1.90 0.96 -9.03; Rh -1.90 0.96 -9.03; Rh 1.90 -4.21 8.31; Rh 0.00 -2.48 9.20; Rh -1.90 4.29 8.31; Rh -1.90 1.76 9.20; Rh 1.90 1.76 9.20; Rh 0.00 -3.28 -9.03; Rh 1.90 -4.98 -8.15; Rh -1.90 -1.58 -9.90; Rh 1.90 -1.58 -9.90; Rh 0.00 2.67 -9.90; Rh -3.80 -2.49 9.20; Rh 3.80 -2.49 9.20; Rh 3.80 -5.90 7.51; Rh 1.90 -0.78 10.10; Rh -1.90 -0.78 10.10; Rh 3.80 -3.28 -9.03; Rh 0.00 3.46 10.10; Rh 0.00 0.10 -10.70; Rh 0.00 0.93 10.75; Rh -3.80 2.67 -9.90; Rh -3.80 5.21 -9.03; Rh -3.80 3.46 10.10; Rh 3.80 0.10 -10.70; Rh -3.80 0.10 -10.70; Rh 1.90 -3.32 10.75; Rh -1.90 -3.32 10.75; Rh -3.80 0.93 10.75; Rh 3.80 0.93 10.75; Rh 1.90 -4.15 -10.70; Rh -1.90 4.35 -10.70; Rh 0.00 -2.43 -11.58; Rh 1.90 1.82 -11.58; Rh -1.90 1.82 -11.58; Rh 3.80 -5.03 10.10; Rh 0.00 -1.59 11.94; Rh 3.80 -5.83 -9.90; Rh 1.90 2.66 11.94; Rh -1.90 2.66 11.94; Rh -3.80 -2.43 -11.58; Rh 3.80 -2.43 -11.58; Rh 3.80 -1.59 11.94; Rh -3.80 -1.59 11.94; Rh 1.90 -0.73 -12.49; Rh -1.90 -0.73 -12.49; Rh 0.00 3.52 -12.49; Rh 0.00 1.00 13.12; Rh -3.80 3.52 -12.49; Rh 1.90 -3.25 13.12; Rh -1.90 -3.25 13.12; Rh -3.80 1.00 13.12; Rh 3.80 1.00 13.12; Rh 3.80 -4.98 -12.49"}, "run_times": ["relaxations with the learned potential PET-MAD, which propose the guest's sites, 3 runs (108 to 150 atoms): 190 to 233 s each on 16 vCPUs (AMD EPYC).", "r²SCAN relaxation, 4 runs (108 to 109 atoms): 100 to 400 s each on 8 vCPUs (AMD EPYC).", "r²SCAN single point, with a search for lower electronic states, in the DFT code, 11 runs (108 to 150 atoms): 33 to 217 s each on one H200.", "PBEsol stresses of the perfect crystal, for its lattice, in the DFT code (1 atoms): 6 s on 16 vCPUs (AMD EPYC).", "PBEsol single point, with a search for lower electronic states, in the DFT code, 2 runs (108 atoms): 144 to 375 s each on 8 vCPUs (AMD EPYC).", "RPBE stresses of the perfect crystal, for its lattice, in the DFT code (1 atoms): 5 s on 16 vCPUs (AMD EPYC).", "RPBE single point, with a search for lower electronic states, in the DFT code, 2 runs (108 atoms): 247 to 387 s each on 8 vCPUs (AMD EPYC).", "r²SCAN relaxation, 12 runs (150 atoms): 11 to 39 s each on one H200.", "r²SCAN relaxation (150 atoms): 261 s on 16 vCPUs (AMD EPYC).", "r²SCAN relaxation, 2 runs (150 atoms): 23 to 40 s each on one H100.", "r²SCAN single point, with a search for lower electronic states, in the DFT code, 4 runs (150 atoms): 46 to 296 s each on one H100.", "PBEsol single point, with a search for lower electronic states, in the DFT code, 4 runs (150 atoms): 25 to 40 s each on one H200.", "PBEsol single point, with a search for lower electronic states, in the DFT code (150 atoms): 1,067 s on 16 vCPUs (Intel Xeon).", "RPBE single point, with a search for lower electronic states, in the DFT code, 3 runs (150 atoms): 28 to 37 s each on one H200.", "RPBE single point, with a search for lower electronic states, in the DFT code (150 atoms): 758 s on 16 vCPUs (AMD EPYC).", "r²SCAN relaxation, in which at least one calculation stopped for want of memory: 1,799 s on 16 vCPUs (AMD EPYC).", "RPBE single point, with a search for lower electronic states, in the DFT code (150 atoms): 50 s on one H100."]}